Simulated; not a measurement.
{"film": "amorphous In–Ga oxide (In:Ga = 1:5)", "defect": "an added O₂ molecule", "series": "O₂ molecules in amorphous In–Ga oxide (In:Ga = 1:5), from site to site", "method": "Plane-wave PAW DFT in our DFT code, at the one k-point (¼, ¼, ¼) and at the film's own fixed lattice. r²SCAN found the structures, with the middle of a smooth cutoff at 330 eV in the searches and then at 540 eV. HSE06, DD-PBE0 and HISS are single points at those structures, at 510 eV. DD-PBE0 has 1/ε∞ = 0.298 of exact exchange, by the film's calculated ε∞, and HISS is a double range-separated hybrid. An even number of electrons was relaxed without spin, and then tested for a lower magnetic state in r²SCAN, but not in the hybrids. \"HSE06, relaxed\" is no single point, but has each structure converged again in HSE06. At each charge DFT relaxed starting structures about the site. Where a first round of those gave a form of the wanted sort, with an even number of electrons, a learned potential proposed more. The lowest form of that sort was taken, which needn't be the lowest in the cell. Where hops were searched, it then settled, step by step, into any lower minimum that it reaches with its charge kept, either over less than 0.2 eV or, if that minimum is no hop away, by a way no higher than its lowest hop. The film wasn't annealed about it. The two added O stay bonded: as a molecule at 0, a superoxide at −1 and a peroxide at −2. Unlike other even forms, the molecule was relaxed with spin, as a triplet, and has to keep at least 1.4 of its spin of 2 on its own atoms. Two separate added O may lie lower, and so may the charge −4, as two oxide ions. The first starts lay within about 3.5 Å of the chosen O, and were followed wherever they relaxed to. No dispersion correction was added, which would lower a molecule's energy in the film. Its turning and rattling are treated as harmonic vibrations, which is crude in a wide void. A hop moves the defect by over 1.5 Å, or changes which anions are bonded to each other. It keeps its charge all the way, and in r²SCAN has a barrier back of at least 0.15 eV. Ways on which the charge leaves for a band weren't aimed at, and don't count. A hop may only cross the void that it's in, and leaving that can take several times as much, so the lowest doesn't show how mobile it is. It starts beside its cell's widest void, so the barriers to leaving that are probably higher than those between narrower places. Only the triplet's moves to other voids were aimed at, and at most sites only to those in which the molecule has at least 1.6 of its spin. That shuts out narrow voids, and any where it shares its spin with the film's O. A way counts if it keeps 1.4 at every minimum, though it may have less at a saddle. Splitting, or bonding to the film's O as a singlet, may be easier. A hop's barrier is r²SCAN's highest saddle over the start, with no zero-point energy or correction for images. Where it has several, those within 0.1 eV of that one were tested too, and some lower ones, as where its prefactor is large. Its rate adds the waiting time over any of them that lengthens the wait by a quarter or more in some method. An untested one may still be the slowest. A rate is along that one way, and counts no time in any minimum but the start. A hop's end may fall further. A single hop may be undone, so these aren't the activation energies of diffusion. Climbing-image nudged elastic bands (NEBs) ran towards the likeliest neighbouring minima. A saddle was sought at each hump, and any that converged was relaxed down both sides, until saddles, or NEBs with no hump, joined the two ends, or a few rounds had run. The lowest hops found are given, with each sort of end in turn. Rates are from harmonic transition-state theory with quantum modes and no thermal expansion, times Skodje and Truhlar's tunnelling factor for a parabolic barrier. A prefactor is one saddle's rate divided by exp(−barrier/kT), so it includes the zero-point energy, which the barrier leaves out. Every method's rate has r²SCAN's prefactor, in which any other mode within 15 cm⁻¹ of zero counts as 15. The modes are the whole cell's, at the lower cutoff. Structures and charges are r²SCAN's. A way that was still unjoined after a few rounds of NEBs was dropped, unless those put it under every joined hop, in which case more were run. In, Ga and Zn count as bonded to O, F or N within 2.65, 2.35 and 2.5 Å, and to Cl within 0.35 more. Two anions are bonded within 2.1 Å, or 2.3 with Cl. A metal's count of O leaves out an added O₂. Its bond to O is broken or made if it passes that length by 0.15 Å on both sides.", "film's_making": "The film is modelled by 8 cubic, periodic and stoichiometric cells of 180 atoms, with no surface and no hydrogen of their own. A learned potential cooled each from a melt, at 10 K/ps from 1,900 to 700 K, at no pressure. r²SCAN relaxed the cells to zero pressure, though a cube keeps a shear stress of about 1 GPa, and aged them: it put a vacancy (neutral, and +2) or a proton at each O, or a hydride beside each metal atom, relaxed, undid that and relaxed again, and kept any form that was over 0.04 eV lower with no O–O or metal–metal bond. A wider search can still find lower ones. A sputtered or ALD film isn't made so, and its structure may differ.", "known_errors": "At 14 sites of seven such defects in two compositions, r²SCAN's search was repeated with about twice the starts and paths. Two, of F and Cl in an O's place, found lower starts and hadn't ended. Of the others' 14 lowest barriers, eight stayed within 0.05 eV, and six fell, by 3 to 23%, so a lower hop is often missed. Converged again in cells four times as large, in r²SCAN at the lower cutoff, 13 barriers moved by 0.06 eV (root mean square; 4% of their mean), and one of them by about 20%. Another, which moves 26 atoms, didn't converge there. At the same structures, 94 r²SCAN barriers, none of them O₂'s, differed in VASP by 0.05 eV (root mean square; 4% of their mean), and the oxide ion's by 9%. Against the RPA at the same structures, 131 barriers of F, Cl, N₂ and the oxide ion differed by 8% in r²SCAN, 4% in HSE06, 5% in DD-PBE0 and 14% in HISS (root mean squares, over their mean of 1.3 eV). These defects' prefactors weren't tested, and nor was the harmonic approximation.", "lab_check": "We know of no measured barrier or rate that is surely this defect's, so these values are unchecked.", "cell": {"atoms": "In12 Ga60 O108", "side_Å": 12.94, "film's_density_g/cm³": 5.5}, "site": "cell 7, site 156, an O that was chosen beside its cell's widest void", "charges": [{"charge": "0", "start": {"it_is": "a triplet O₂ molecule", "bonds": ["O–O at 1.212 Å"], "its_anions": [{"atom": "O", "its_metals_(and_how_many_O_each_has)": "none", "Bader_charge_e": -0.01, "spin": 0.95}, {"atom": "O", "its_metals_(and_how_many_O_each_has)": "none", "Bader_charge_e": -0.12, "spin": 0.86}]}, "other_charges'_lowest_forms,_with_electrons_at_the_conduction_edge": {"−1": {"away_Å": 4.7, "over_this_start,_with_that_move_but_no_barrier_eV": {"r²SCAN": -0.71, "HSE06": -0.94, "DD-PBE0": -1.44, "HISS": -1.41, "HSE06, relaxed": -0.98}}, "−2": {"away_Å": 3.7, "over_this_start,_with_that_move_but_no_barrier_eV": {"r²SCAN": -1.13, "HSE06": -1.51, "DD-PBE0": -2.48, "HISS": -2.33, "HSE06, relaxed": -1.58}}}, "search": "12 relaxations at neighbouring places, 15 NEBs and 5 saddles, some of which may be the same", "hops": [{"hop": "O₂ moves to another place", "its_move_Å": 5.02, "saddles_on_the_way": 2, "film's_change": {"furthest_move": "O by 5.07 Å", "move_over_0.5_Å": "2 O"}, "saddle": {"its_unstable_mode_moves_most": "Ga", "bonds": ["O–O at 1.211 Å"], "its_anions": [{"atom": "O", "its_metals_(and_how_many_O_each_has)": "none", "Bader_charge_e": -0.04, "spin": 0.93}, {"atom": "O", "its_metals_(and_how_many_O_each_has)": "none", "Bader_charge_e": -0.14, "spin": 0.81}], "moving_O's_metals": "Ga at 1.75 Å (3 O), In at 2.01 Å (6 O)", "atoms_within_3.5_Å_of_the_moving_O_xyz": "O 0.00 0.00 0.00; Ga 0.61 1.55 -0.54; In -1.77 -0.87 -0.37; O 1.43 -0.83 -1.56; O -2.49 0.87 0.75; O -0.46 2.85 0.22; O 2.56 -0.91 -1.12; O -0.88 -2.75 0.69; O 2.41 1.75 -0.59; Ga 0.87 -2.84 1.29; O 1.75 -1.58 2.27; O -1.61 -2.33 -1.98", "imaginary_wavenumber_cm⁻¹": 82}, "end": {"it_is": "a triplet O₂ molecule", "bonds": ["O–O at 1.215 Å"], "its_anions": [{"atom": "O", "its_metals_(and_how_many_O_each_has)": "none", "Bader_charge_e": -0.01, "spin": 0.96}, {"atom": "O", "its_metals_(and_how_many_O_each_has)": "In at 2.63 Å (4 O)", "Bader_charge_e": -0.13, "spin": 0.83}]}, "end_over_the_start_eV": {"r²SCAN": 0.06, "HSE06": 0.07, "DD-PBE0": 0.05, "HISS": 0.03, "HSE06, relaxed": 0.06}, "barrier_eV": {"r²SCAN": 2.11, "HSE06": 2.15, "DD-PBE0": 2.16, "HISS": 2.2, "HSE06, relaxed": 2.14}, "barrier's_range_across_methods": {"eV": 0.09, "percent_of_their_mean": 4}, "zero-point_change_eV": 0.01, "rates": {"100 °C": {"prefactor_THz": 7.6, "log10_of_the_rate_per_second": {"r²SCAN": -15.7, "HSE06": -16.1, "DD-PBE0": -16.3, "HISS": -16.8, "HSE06, relaxed": -16.0}, "range_in_decades": 1.2}, "250 °C": {"prefactor_THz": 8.5, "log10_of_the_rate_per_second": {"r²SCAN": -7.4, "HSE06": -7.8, "DD-PBE0": -7.9, "HISS": -8.3, "HSE06, relaxed": -7.7}, "range_in_decades": 0.8}, "400 °C": {"prefactor_THz": 8.9, "log10_of_the_rate_per_second": {"r²SCAN": -2.9, "HSE06": -3.1, "DD-PBE0": -3.2, "HISS": -3.5, "HSE06, relaxed": -3.1}, "range_in_decades": 0.6}}}], "notes": ["r²SCAN's search found a way at about 1.57 eV on which its charge or spin doesn't stay in place, and which isn't counted.", "In r²SCAN, HSE06, DD-PBE0, HISS and relaxed HSE06, another charge's lowest form lies under the top of every hop that was found, so it may sooner change its charge in a film that has free electrons. Doing so in place may take more."]}], "note_on_the_runs": "A run of rough relaxations has up to four, with the time of all and the steps of the longest.", "run_times": ["rough r²SCAN relaxations of a search, in our DFT code, 3 runs (182 atoms): 989 to 1,473 s each on 8 vCPUs (AMD EPYC, AMD EPYC 9755).", "rough r²SCAN bands, with their saddles and descents, in our DFT code, 15 runs (182 atoms): 454 to 10,086 s each on 8 vCPUs (AMD EPYC, AMD EPYC 9755, Intel Xeon, Intel Xeon 6975P-C).", "r²SCAN saddle search and single point, in our DFT code (182 atoms): 1,441 s on 16 vCPUs (Intel Xeon).", "single points in HSE06, DD-PBE0, HISS, with the search for lower states, in our DFT code, 2 runs (182 atoms): 198 to 301 s each on one H100.", "HSE06 saddle search and single point, in our DFT code (182 atoms): 119 s on one H100.", "r²SCAN relaxation and single point, in our DFT code (182 atoms): 1,147 s on 16 vCPUs (Intel Xeon).", "HSE06 relaxation and single point, in our DFT code (182 atoms): 58 s on one H100.", "the whole cell's rough r²SCAN force constants, by finite differences, in our DFT code, 2 runs (182 atoms): 339 to 341 s each on one H100."]}